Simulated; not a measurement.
{"material": "amorphous Si₆₄Sc₂₇Sr₉ oxynitride with 32% N", "family": "silicate, aluminate and oxynitride glasses", "design": {"Al": 0, "Mg": 0, "Sr": 9, "La": 0, "Y": 0, "Sc": 27, "Ta": 0, "Ti": 0, "nitrogen": 32}, "nominal_atomic_percent": {"Si": 25.3, "Sc": 10.67, "Sr": 3.56, "O": 41.12, "N": 19.35}, "method": "One small cell of this glass, which a learned potential quenched from the melt. r²SCAN in the DFT code relaxed the atoms without spin, in a cell whose volume the potential had set, and HSE06 was run on the result. A gap lies between a cell's highest filled and lowest empty levels at Γ, so tail and defect states count. The formation energy is from the elements' crystals and O₂ and N₂ molecules, with no correction. The quench is many orders of magnitude faster than any real melt's, and the glass has no hydrogen or pores, so a deposited film may be denser or lighter. This composition may crystallise, unmix or lose nitrogen when it is really melted.", "check_against_measurements": "None of these values has been checked against measurements.", "atoms_in_the_cell": {"N": 15, "O": 32, "Sc": 9, "Si": 19, "Sr": 3}, "shows_crystalline_order": false, "formation_energy_ev_per_atom": -2.53, "r2scan_gap_ev": 3.139, "hse06_gap_ev": 4.037, "relaxation": {"converged": true, "steps": 11, "energy_change_ev": -0.159, "largest_force_left_ev_per_angstrom": 0.031}, "structure_from_the_learned_potential": {"cubic_cell_side_angstrom": 10.031, "positions_angstrom": {"N": [[5.791, 6.706, 3.449], [5.406, 3.884, 4.015], [9.945, 0.631, 8.516], [5.063, 0.306, 8.088], [0.387, 6.488, 5.848], [7.698, 7.111, 5.502], [3.242, 3.438, 2.224], [3.232, 5.953, 3.453], [4.722, 5.731, 5.894], [8.911, 2.659, 3.181], [9.406, 6.946, 0.648], [4.553, 2.889, 6.568], [6.011, 9.304, 4.55], [7.717, 9.919, 6.751], [7.374, 2.294, 9.383]], "O": [[5.952, 2.608, 1.762], [9.186, 0.573, 1.402], [4.375, 1.24, 3.367], [9.476, 7.13, 3.328], [0.485, 9.306, 6.206], [4.966, 5.009, 8.357], [9.988, 3.135, 5.884], [7.125, 9.374, 9.433], [3.839, 8.739, 2.921], [8.61, 4.272, 0.828], [5.84, 9.651, 1.744], [6.143, 5.266, 1.2], [8.794, 4.93, 4.232], [6.974, 4.17, 6.355], [2.365, 9.722, 9.541], [1.394, 2.172, 9.956], [4.486, 2.512, 9.382], [1.605, 7.839, 2.211], [9.178, 8.172, 8.168], [2.266, 8.217, 4.808], [2.343, 7.74, 7.39], [2.611, 1.466, 7.7], [7.666, 5.614, 8.856], [2.542, 4.533, 7.32], [8.432, 0.146, 4.048], [1.162, 5.336, 1.912], [1.31, 3.912, 4.045], [5.797, 7.924, 7.645], [0.86, 0.832, 3.42], [4.053, 7.284, 0.136], [0.211, 4.88, 8.931], [6.643, 1.807, 5.099]], "Sc": [[3.738, 8.413, 8.585], [9.218, 2.233, 0.013], [6.034, 1.072, 0.133], [9.031, 8.913, 9.981], [7.378, 4.052, 2.509], [6.597, 6.063, 7.128], [5.54, 7.134, 1.325], [0.608, 4.758, 6.984], [6.354, 4.057, 9.599]], "Si": [[9.335, 9.55, 7.345], [7.272, 0.33, 5.164], [1.35, 7.865, 6.137], [5.102, 9.772, 3.165], [9.729, 3.564, 4.332], [4.132, 4.601, 6.992], [9.102, 6.491, 4.79], [1.544, 0.935, 8.877], [2.73, 7.613, 3.393], [0.34, 6.794, 2.004], [6.504, 7.679, 4.552], [9.347, 1.027, 3.006], [5.98, 3.192, 5.588], [4.277, 1.795, 7.92], [6.48, 9.39, 7.895], [4.77, 5.557, 4.232], [9.005, 5.513, 9.811], [4.696, 2.843, 2.795], [2.273, 4.612, 2.92]], "Sr": [[2.667, 4.435, 9.849], [2.011, 1.554, 5.337], [2.396, 0.686, 1.723]]}}, "structure_relaxed_by_dft": {"cubic_cell_side_angstrom": 10.031, "positions_angstrom": {"N": [[5.776, 6.728, 3.411], [5.412, 3.894, 4.006], [9.957, 0.665, 8.499], [5.081, 0.326, 8.11], [0.345, 6.448, 5.895], [7.681, 7.095, 5.493], [3.228, 3.403, 2.236], [3.22, 5.938, 3.45], [4.707, 5.737, 5.872], [8.903, 2.662, 3.128], [9.374, 6.935, 0.664], [4.578, 2.92, 6.584], [6.031, 9.304, 4.544], [7.723, 9.898, 6.757], [7.384, 2.275, 9.401]], "O": [[5.96, 2.63, 1.751], [9.193, 0.541, 1.41], [4.416, 1.236, 3.335], [9.496, 7.103, 3.348], [0.461, 9.291, 6.194], [4.962, 5.028, 8.335], [9.951, 3.108, 5.868], [7.123, 9.341, 9.431], [3.788, 8.776, 2.987], [8.611, 4.265, 0.811], [5.843, 9.567, 1.75], [6.19, 5.278, 1.185], [8.764, 4.913, 4.22], [7.0, 4.19, 6.365], [2.382, 9.749, 9.547], [1.403, 2.174, 9.988], [4.526, 2.545, 9.379], [1.602, 7.805, 2.2], [9.213, 8.198, 8.192], [2.213, 8.147, 4.819], [2.324, 7.739, 7.401], [2.631, 1.509, 7.725], [7.664, 5.614, 8.836], [2.53, 4.511, 7.32], [8.448, 0.165, 4.067], [1.148, 5.297, 1.902], [1.294, 3.915, 4.06], [5.78, 7.934, 7.639], [0.858, 0.847, 3.44], [4.154, 7.355, 0.13], [0.192, 4.864, 8.929], [6.656, 1.817, 5.127]], "Sc": [[3.74, 8.437, 8.581], [9.212, 2.267, 0.049], [6.062, 1.077, 0.121], [9.043, 8.929, 9.972], [7.366, 4.123, 2.486], [6.566, 6.059, 7.124], [5.657, 7.19, 1.249], [0.601, 4.714, 6.985], [6.351, 4.031, 9.571]], "Si": [[9.344, 9.569, 7.346], [7.284, 0.339, 5.177], [1.317, 7.833, 6.159], [5.1, 9.752, 3.161], [9.704, 3.551, 4.311], [4.116, 4.619, 6.982], [9.085, 6.46, 4.8], [1.555, 0.961, 8.893], [2.714, 7.603, 3.397], [0.336, 6.763, 2.005], [6.499, 7.677, 4.534], [9.352, 1.028, 2.999], [5.994, 3.22, 5.593], [4.298, 1.814, 7.92], [6.475, 9.386, 7.892], [4.771, 5.569, 4.207], [8.987, 5.512, 9.8], [4.71, 2.843, 2.792], [2.261, 4.594, 2.927]], "Sr": [[2.669, 4.4, 9.854], [1.933, 1.546, 5.388], [2.397, 0.713, 1.728]]}}, "run_times": ["a learned potential's quench at 7 K/ps in LAMMPS, 4 melts to a run, 4 runs (399 to 400 atoms): 4,029 to 4,120 s each on 4 vCPUs (AMD EPYC).", "a learned potential's quench of 6 small cells in LAMMPS (81 atoms): 206 s on 4 vCPUs (AMD EPYC).", "r²SCAN relaxation, 6 runs (78 to 81 atoms): 35 to 63 s each on 16 vCPUs (Intel Xeon).", "r²SCAN single point, 6 runs (78 to 81 atoms): 7 to 12 s each on 16 vCPUs (Intel Xeon).", "HSE06 single point, 6 runs (78 to 81 atoms): 19 to 36 s each on 16 vCPUs (Intel Xeon)."]}